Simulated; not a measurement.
{"property": "energy of slip along a plane", "host": "NbC", "host_structure": "rock-salt", "slip": "slip by 1/2[1 -1 0] on (1 1 1)", "series": ["The slip by 1/2[1 -1 0] on (1 1 1) in rock-salt crystals", "Slip in rock-salt NbC"], "definition": "It's the generalised stacking-fault energy: the excess over the perfect crystal, for each unit of area, as the crystal above a plane slips on that below. Its highest value is the unstable fault energy, and isn't a dislocation's Peierls barrier. On the straight path the atoms and the cell relax only along the normal. Its second half mirrors its first. On the free path they also relax sideways, at right angles to the vector. No atom relaxes along the vector, and the plane keeps its smallest cell, so a lower route may exist.", "method": "r²SCAN, with plane waves and PAW, in a leaning periodic cell of 18 atoms with no vacuum, and one slip plane in its 23 Å. The learned potential PET-MAD mapped 121 shifts, up to 1.1 Å to either side of the straight path. Its lowest route gave the free path's starts. The plane waves faded out smoothly about a cutoff of 390 eV, with Gaussian smearing of 0.2 eV, and energies are taken to zero width. It was relaxed on 10×10×1 (generalised) k-points, and its energy is on 18×18×2 (generalised). The DFT code's search for lower electronic states ran on each final structure, and included magnetic ones. PBEsol, RPBE and LDA repeated the highest points as single points on r²SCAN's structures, at 390, 390 and 390 eV. The structures were scaled by 0.993 for PBEsol, 1.005 for RPBE and 0.988 for LDA, which brings the pure host to that functional's own volume. There is no spin–orbit coupling, and no vibration or temperature. Neighbours are listed out to 2.73 Å, or to 1.22 times the nearest one's distance if that is more.", "known_errors": "The energy of slip hasn't been checked against measurements. Cells half as long again moved six curves' tops by 0.3% on average. A search on a wider grid, with about four times the points, found no lower unbroken path for any of 20 curves drawn at random.", "geometry_r2SCAN": {"vector_in_the_printed_cells_ang": [1.585, -2.745, 0.0], "its_length_ang": 3.169, "gap_between_the_atomic_planes_ang": 1.294}, "straight_path": {"highest_energy_mJ_per_m2": {"r2SCAN": 2500, "PBEsol": 2707, "RPBE": 2331, "LDA": 2811}, "agreement": "The methods agree on the sign. They span 480, or 19% of their mean size.", "its_share_of_the_vector": 0.5, "steepest_slope_r2SCAN_GPa": 31.74, "curve_r2SCAN": {"share_of_the_vector": [0.083, 0.167, 0.25, 0.333, 0.417, 0.5], "energy_mJ_per_m2": [375, 1174, 1876, 2282, 2454, 2500], "restoring_stress_GPa": [25.92, 31.02, 21.24, 10.28, 3.71, 0.0], "expansion_along_the_normal_ang": [0.03, 0.12, 0.22, 0.3, 0.35, 0.37], "shortest_distance_across_the_plane_ang": ["Nb–C 2.10", "Nb–C 2.05", "Nb–C 2.04", "Nb–C 2.04", "Nb–C 2.04", "Nb–C 2.04"]}, "at_the_highest_point_r2SCAN": {"on_the_coarser_mesh_mJ_per_m2": 2523, "nearest_inequivalent_atoms": [{"element": "Nb", "height_ang": -3.4, "neighbours_ang": "6 C at 2.249", "bader_charge_e": 1.82}, {"element": "C", "height_ang": -2.09, "neighbours_ang": "3 Nb at 2.177, 3 Nb at 2.248", "bader_charge_e": -1.88}, {"element": "Nb", "height_ang": -0.91, "neighbours_ang": "1 C at 2.044, 3 C at 2.177", "bader_charge_e": 1.6}, {"element": "C", "height_ang": 0.91, "neighbours_ang": "1 Nb at 2.044, 3 Nb at 2.205", "bader_charge_e": -1.61}, {"element": "Nb", "height_ang": 2.14, "neighbours_ang": "3 C at 2.205, 3 C at 2.237", "bader_charge_e": 1.88}, {"element": "C", "height_ang": 3.43, "neighbours_ang": "3 Nb at 2.224, 3 Nb at 2.237", "bader_charge_e": -1.84}], "cell_ang": [[3.169, 0.0, 0.0], [1.585, 2.745, 0.0], [-0.792, 1.372, 23.66]], "atoms_ang": ["C 3.169 1.830 0.740", "Nb 1.585 0.915 2.047", "C 1.585 2.745 3.340", "Nb 3.169 1.830 4.605", "C 1.585 0.915 5.922", "Nb 1.585 2.745 7.234", "C 3.169 1.830 8.540", "Nb 1.585 0.915 9.719", "C 2.377 1.372 11.547", "Nb 2.377 3.202 12.777", "C 0.792 2.287 14.064", "Nb 2.377 1.372 15.328", "C 2.377 3.202 16.652", "Nb 0.792 2.287 17.943", "C 2.377 1.372 19.228", "Nb 2.377 3.202 20.520", "C 0.792 2.287 21.821", "Nb 2.377 1.372 23.109"]}}, "free_path": {"highest_energy_mJ_per_m2": {"r2SCAN": 1602, "PBEsol": 1671, "RPBE": 1477, "LDA": 1730}, "agreement": "The methods agree on the sign. They span 253, or 16% of their mean size.", "its_share_of_the_vector": 0.28, "curve_r2SCAN": {"share_of_the_vector": [0.083, 0.167, 0.25, 0.28, 0.333, 0.417, 0.5, 0.583, 0.667, 0.75, 0.833, 0.917], "energy_mJ_per_m2": [362, 1071, 1565, 1602, 1462, 1011, 768, 1011, 1462, 1565, 1071, 362], "restoring_stress_GPa": [24.37, 25.89, 8.88, -0.77, -13.97, -16.28, 0.0, 16.28, 13.97, -8.88, -25.89, -24.37], "expansion_along_the_normal_ang": [0.03, 0.12, 0.2, 0.23, 0.24, 0.22, 0.2, 0.22, 0.24, 0.2, 0.12, 0.03], "move_to_the_side_ang": [0.04, 0.15, 0.38, 0.51, 0.71, 0.87, 0.91, 0.87, 0.71, 0.38, 0.15, 0.04], "shortest_distance_across_the_plane_ang": ["Nb–C 2.12", "Nb–C 2.11", "Nb–C 2.19", "Nb–C 2.21", "Nb–C 2.19", "Nb–C 2.22", "Nb–C 2.34", "Nb–C 2.22", "Nb–C 2.19", "Nb–C 2.19", "Nb–C 2.11", "Nb–C 2.12"]}, "at_the_highest_point_r2SCAN": {"on_the_coarser_mesh_mJ_per_m2": 1642, "nearest_inequivalent_atoms": [{"element": "Nb", "height_ang": -3.32, "neighbours_ang": "1 C at 2.237, 5 C at 2.248", "bader_charge_e": 1.84}, {"element": "C", "height_ang": -2.02, "neighbours_ang": "2 Nb at 2.184, 3 Nb at 2.248, 1 Nb at 2.255", "bader_charge_e": -1.85}, {"element": "Nb", "height_ang": -0.78, "neighbours_ang": "2 C at 2.184, 1 C at 2.214, 1 C at 2.244, 1 C at 2.255", "bader_charge_e": 1.7}, {"element": "C", "height_ang": 0.78, "neighbours_ang": "1 Nb at 2.214, 1 Nb at 2.220, 1 Nb at 2.244, 2 Nb at 2.278", "bader_charge_e": -1.68}, {"element": "Nb", "height_ang": 2.1, "neighbours_ang": "2 C at 2.214, 1 C at 2.220, 1 C at 2.245, 2 C at 2.278", "bader_charge_e": 1.84}, {"element": "C", "height_ang": 3.37, "neighbours_ang": "2 Nb at 2.214, 2 Nb at 2.226, 1 Nb at 2.238, 1 Nb at 2.245", "bader_charge_e": -1.85}], "cell_ang": [[3.169, 0.0, 0.0], [1.585, 2.745, 0.0], [0.885, -0.514, 23.515]], "atoms_ang": ["C 3.168 1.829 0.577", "Nb 1.584 0.915 1.878", "C 3.169 0.000 3.172", "Nb 3.165 1.827 4.447", "C 1.583 0.914 5.757", "Nb 3.175 0.004 7.057", "C 3.173 1.832 8.363", "Nb 1.539 0.889 9.598", "C 2.448 2.218 11.161", "Nb 4.073 1.327 12.484", "C 2.466 0.399 13.749", "Nb 2.457 2.224 15.024", "C 4.052 1.315 16.341", "Nb 2.473 0.403 17.632", "C 2.468 2.230 18.920", "Nb 4.050 1.314 20.211", "C 2.469 0.401 21.510", "Nb 2.470 2.231 22.801"]}}, "perfect_crystal_r2SCAN": {"space_group": "Fm-3m (225)", "unstrained_cell_to_which_the_indices_refer": {"a_ang": 4.482, "b_ang": 4.482, "c_ang": 4.482, "alpha": 90.0, "beta": 90.0, "gamma": 90.0}, "bulk_modulus_at_fixed_shape_and_sites_GPa": 311, "atoms": [{"element": "C", "neighbours_ang": "6 Nb at 2.241", "bader_charge_e": -1.85}, {"element": "Nb", "neighbours_ang": "6 C at 2.241", "bader_charge_e": 1.85}]}, "run_times": ["r²SCAN relaxation of the perfect crystal, in the DFT code (2 atoms): 14 s on 8 vCPUs (AMD EPYC).", "a search of paths of slip on the learned potential PET-MAD (10 atoms): 30 s on 16 vCPUs (AMD EPYC).", "r²SCAN single points of the perfect crystal, in the DFT code (18 atoms): 91 s on 8 vCPUs (Intel Xeon).", "r²SCAN relaxations and single points along a slip, in the DFT code, 4 runs (18 atoms): 203 to 4,611 s each on 16 vCPUs (AMD EPYC, AMD EPYC 9755, Intel Xeon).", "PBEsol search for the perfect crystal's volume, in the DFT code (2 atoms): 15 s on 8 vCPUs (AMD EPYC 9755).", "PBEsol single points on r²SCAN's structures, in the DFT code (18 atoms): 211 s on 16 vCPUs (Intel Xeon).", "RPBE search for the perfect crystal's volume, in the DFT code (2 atoms): 9 s on 8 vCPUs (AMD EPYC 9755).", "RPBE single points on r²SCAN's structures, in the DFT code (18 atoms): 406 s on 16 vCPUs (Intel Xeon).", "LDA search for the perfect crystal's volume, in the DFT code (2 atoms): 8 s on 8 vCPUs (AMD EPYC 9755).", "LDA single points on r²SCAN's structures, in the DFT code (18 atoms): 176 s on 16 vCPUs (Intel Xeon 6975P-C)."]}